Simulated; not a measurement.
{"series": "Ti clusters on Co(0001)", "what_changes": "the number of atoms", "about": "These values are gathered from the members' own records, and the series may have further members that aren't given here. A pair of members is compared in the methods that have both. The methods disagree on it if two put it in opposite orders, each by more than any stated margin, and it's otherwise too close to tell if one is within that margin. Signs are counted likewise. A percentage is null where the mean size is within the margin. Agreement between methods doesn't show that they're right.", "quantities": [{"quantity": "binding of the last atom, against a lone adatom, in eV", "methods_and_checks": ["Slab DFT in our DFT code, on the lowest flat and heaped clusters that a search with learned potentials and DFT found. Each semilocal method relaxed those, and any hybrid's or VASP's values are single points. A positive binding is a gain. One that breaks or much stretches a bond of the slab counts as reacted, and is used only where no other was found, or where most clusters react. A cluster is heaped if an atom sits on top of others, or stands over 1.2 Å above one and clearly further from the slab, so an upright one counts. Any other is called flat, and can be tilted, puckered or even three-dimensional. Either may be a saddle. This method missed our own marks against measurements. In r²SCAN+rVV10, dimers' binding on metals had a median error of 47% (0.09 eV; always guessing the measured median gives 34%), too strong in 6 of 14, with the right sign in 10 of 11 changes over 0.1 eV. Lone atoms' binding, nearly all on metals, had a median error of 26% (0.53 eV; always guessing the measured median gives 15%), too strong in 21 of 26, with the right sign in 48 of 62 changes over 0.1 eV. Whether the flat cluster of six is the lower gave the observed wetting in 50 of 59 pairs, and wrongly said 'wets' in 9 and 'does not wet' in 0, while guessing that metals alone are wetted gets 50. No nitride, silica or passivated face was among these. The search can miss a form's lowest cluster, and the slab, its mesh or a sheet's cell can be too small. A search of twice the effort from another seed, on 25 random pairs whose surface mostly stays intact, ended over 0.1 eV lower for 8 of 129 structures and as much higher for 1 (by at most 1.2 eV, or 11% of that one's binding against free atoms). It found 6 forms that the first hadn't, and missed 3. With a denser mesh (and a metal one layer thicker) or a wider sheet, the binding per atom of 12 clusters of four against free atoms moved by at most 0.09 eV (2%). Heaped less flat moved by at most 0.11 eV (10% of its mean size), but for one case whose new search missed the lowest heap, by 2.0 eV."], "members": [{"member": "2 atoms", "RPBE": -0.11, "r²SCAN+rVV10": -0.29}, {"member": "3 atoms", "RPBE": 0.17, "r²SCAN+rVV10": -0.08}, {"member": "4 atoms", "RPBE": -0.1, "r²SCAN+rVV10": -0.22}], "agreement": {"margin": 0.05, "r²SCAN+rVV10 against RPBE": {"on_each_member's_sign": {"agree": 2, "disagree": 1}, "on_each_pair's_order": {"agree": 2, "disagree": 0, "too_close_to_tell": 1}, "mean_difference": -0.183, "mean_absolute_difference_as_percent_of_the_mean_size": 144.7, "mean_absolute_difference_in_changes_between_members_as_percent_of_their_mean_size": 46.4}}}, {"quantity": "energy per atom over the bulk metal, in eV", "methods_and_checks": ["Slab DFT in our DFT code, on the lowest flat and heaped clusters that a search with learned potentials and DFT found. Each semilocal method relaxed those, and any hybrid's or VASP's values are single points. A positive binding is a gain. One that breaks or much stretches a bond of the slab counts as reacted, and is used only where no other was found, or where most clusters react. A cluster is heaped if an atom sits on top of others, or stands over 1.2 Å above one and clearly further from the slab, so an upright one counts. Any other is called flat, and can be tilted, puckered or even three-dimensional. Either may be a saddle. This method missed our own marks against measurements. In r²SCAN+rVV10, dimers' binding on metals had a median error of 47% (0.09 eV; always guessing the measured median gives 34%), too strong in 6 of 14, with the right sign in 10 of 11 changes over 0.1 eV. Lone atoms' binding, nearly all on metals, had a median error of 26% (0.53 eV; always guessing the measured median gives 15%), too strong in 21 of 26, with the right sign in 48 of 62 changes over 0.1 eV. Whether the flat cluster of six is the lower gave the observed wetting in 50 of 59 pairs, and wrongly said 'wets' in 9 and 'does not wet' in 0, while guessing that metals alone are wetted gets 50. No nitride, silica or passivated face was among these. The search can miss a form's lowest cluster, and the slab, its mesh or a sheet's cell can be too small. A search of twice the effort from another seed, on 25 random pairs whose surface mostly stays intact, ended over 0.1 eV lower for 8 of 129 structures and as much higher for 1 (by at most 1.2 eV, or 11% of that one's binding against free atoms). It found 6 forms that the first hadn't, and missed 3. With a denser mesh (and a metal one layer thicker) or a wider sheet, the binding per atom of 12 clusters of four against free atoms moved by at most 0.09 eV (2%). Heaped less flat moved by at most 0.11 eV (10% of its mean size), but for one case whose new search missed the lowest heap, by 2.0 eV."], "members": [{"member": "2 atoms", "RPBE": 0.08, "r²SCAN+rVV10": 0.04}, {"member": "3 atoms", "RPBE": 0.0, "r²SCAN+rVV10": 0.02}, {"member": "4 atoms", "RPBE": 0.03, "r²SCAN+rVV10": 0.04}], "agreement": {"margin": 0.04, "r²SCAN+rVV10 against RPBE": {"on_each_member's_sign": {"agree": 0, "disagree": 0, "too_close_to_tell": 3}, "on_each_pair's_order": {"agree": 0, "disagree": 0, "too_close_to_tell": 3}, "mean_difference": -0.00333, "mean_absolute_difference_as_percent_of_the_mean_size": null, "mean_absolute_difference_in_changes_between_members_as_percent_of_their_mean_size": 75.0}}}]}